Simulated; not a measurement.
{"formula": "Sc3Zr2", "space_group": "C2/c", "property": "plasma frequency and Fermi velocity", "method": {"name": "r²SCAN", "program": "The DFT code and BoltzTraP2 26.3.1", "known_error": "In our tests on 28 metals, its plasma frequencies missed the measured ones by 13% in the median and were mostly too high, most of all in the magnets Fe and FeSn, at 1.7 and 2.6 times the measured."}, "notes": ["BoltzTraP2 interpolated the bands from 5005 irreducible k-points. The sums over the Fermi surface are at 300 K, without spin–orbit coupling. The plasma frequency is Drude's, unscreened. All electrons are taken to have one mean free path λ, which isn't calculated. Correlations that make electrons heavier are left out."], "caution": "The crystal's structure or ground state is in some doubt; see the notes after the results.", "structure": {"cell": {"a": 10.728, "b": 5.723, "c": 8.343, "beta": 110.36}, "sites": [["Sc", "4e", 0, 0.1634, 0.25], ["Sc", "8f", 0.1983, 0.1655, 0.6507], ["Zr", "8f", 0.0987, 0.3314, 0.9484]], "relaxed_in": "r²SCAN", "starting_structure": "a guess, made by putting other elements into another crystal's structure, and relaxing or resizing it with learned potentials"}, "values": {"plasma_frequency_eV": 2.16, "rms_fermi_velocity_1e5_m_per_s": 1.74, "resistivity_times_mean_free_path_1e-16_ohm_m2": 20.6, "lowest_plasma_frequency_eV": 2.0, "highest_plasma_frequency_eV": 2.36, "resistivity_times_mean_free_path_along_best_axis_1e-16_ohm_m2": 18.1, "resistivity_times_mean_free_path_along_worst_axis_1e-16_ohm_m2": 24.1}, "ground_state": {"method": "r²SCAN", "program": "dft", "energy_above_hull_meV_per_atom": 19, "magnetic_order": "none"}, "notes_on_the_results": {"notes": ["The plasma frequency is 2.36 eV at 5° from a, 2.10 along b and 2.00 at 5° from the normal to the ab plane, with a root mean square of 2.16. On their own k-mesh, these sums have 1.41 states per eV and atom at the Fermi level.", "The resistivity times λ is 18.1 × 10⁻¹⁶ Ω m² at 4° from a, 20.3 along b and 24.1 at 4° from the normal to the ab plane, with a harmonic mean of 20.6.", "The remaining notes are on the crystal's structure and ground state.", "Learned potentials relaxed some other structures of this formula and put them higher, and DFT didn't calculate them, so one may still be lower."]}, "run_times": {"this_property": ["r²SCAN single point with band energies, 12 runs (10 atoms, 192 k-points): from 13 s (bands at 93 k-points) to 57 s (bands at 1,669 k-points) on 16 vCPUs (AMD EPYC), summing to 6.2 min.", "BoltzTraP2, band interpolation and Boltzmann transport, 4 runs (10 atoms, 10 bands): from 4 s (93 irreducible k-points) to 25 s (1,963 irreducible k-points) on 4 vCPUs (Intel Xeon), summing to 42 s.", "BoltzTraP2, band interpolation and Boltzmann transport (10 atoms, 10 bands, 5,005 irreducible k-points): 61 s on 32 vCPUs (Intel Xeon).", "Together these used 2.3 vCPU-hours."]}}